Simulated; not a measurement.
{"material": "amorphous Sb₁₅Ge₅Te₅₄.₄Se₂₅.₆", "family": "chalcogenide glasses", "design": {"Ge": 5, "As": 0, "Sb": 15, "Si": 0, "Ga": 0, "chalcogens": {"Te": 68, "Se": 32}}, "nominal_atomic_percent": {"Sb": 15, "Ge": 5, "Te": 54.4, "Se": 25.6}, "method": "One small cell of this glass, which a learned potential quenched from the melt. r²SCAN-D3 in the DFT code relaxed the atoms without spin, in a cell whose volume the potential had set, and HSE06 was run on the result. A gap lies between a cell's highest filled and lowest empty levels at Γ. The gap without tail states leaves about four orbitals per hundred atoms out of each band. The formation energy is from the elements' crystals, with no correction. The quench is many orders of magnitude faster than any real melt's, and the glass has no hydrogen or pores, so a deposited film may be denser or lighter. This composition may crystallise or unmix when it is really melted. In tests r²SCAN-D3 lowered the potential's resting cells by 20 to 75 meV/atom, so the potential's structures are approximate.", "check_against_measurements": "None of these values has been checked against measurements.", "atoms_in_the_cell": {"Ge": 4, "Sb": 12, "Se": 20, "Te": 43}, "shows_crystalline_order": false, "formation_energy_ev_per_atom": -0.015, "r2scan_gap_ev": 0.527, "r2scan_gap_without_tail_states_ev": 0.98, "hse06_gap_ev": 0.796, "hse06_gap_without_tail_states_ev": 1.295, "relaxation": {"converged": true, "steps": 47, "energy_change_ev": -3.702, "largest_force_left_ev_per_angstrom": 0.044}, "structure_from_the_learned_potential": {"cubic_cell_side_angstrom": 13.894, "positions_angstrom": {"Ge": [[9.947, 1.666, 10.174], [11.085, 6.247, 9.385], [8.448, 9.17, 8.323], [6.829, 9.579, 10.94]], "Sb": [[10.003, 7.402, 3.56], [11.571, 4.116, 3.097], [0.788, 7.084, 2.478], [2.532, 0.468, 0.949], [4.518, 6.506, 5.357], [13.59, 8.119, 5.864], [13.15, 12.089, 5.879], [2.878, 0.93, 4.823], [6.687, 3.392, 5.825], [10.291, 1.558, 0.032], [3.493, 12.275, 7.509], [4.177, 8.309, 0.475]], "Se": [[7.983, 11.161, 9.571], [12.532, 2.442, 0.959], [1.743, 8.658, 4.316], [0.22, 10.193, 7.37], [7.742, 0.824, 10.393], [11.429, 13.678, 10.216], [0.217, 13.608, 7.831], [3.205, 6.368, 1.9], [10.578, 3.174, 11.904], [11.326, 6.327, 1.57], [1.02, 1.046, 3.016], [11.958, 9.272, 4.208], [2.726, 12.23, 5.026], [7.168, 7.63, 9.592], [6.539, 5.794, 6.811], [13.103, 5.46, 8.396], [10.496, 5.493, 5.204], [9.122, 4.999, 8.87], [5.715, 13.551, 7.033], [1.547, 12.868, 11.307]], "Te": [[3.059, 3.284, 0.1], [7.846, 9.187, 5.762], [7.936, 12.454, 0.874], [1.974, 6.216, 11.413], [3.536, 0.476, 10.721], [1.045, 8.474, 13.006], [10.963, 8.593, 8.267], [7.99, 6.39, 13.071], [0.28, 0.416, 13.028], [5.199, 0.872, 3.032], [13.689, 9.75, 10.874], [5.267, 6.136, 12.748], [0.361, 4.787, 4.096], [4.34, 10.348, 11.306], [5.842, 11.967, 2.663], [6.24, 1.917, 13.783], [0.418, 2.081, 6.966], [8.856, 1.047, 3.871], [5.159, 13.339, 12.771], [13.773, 10.771, 1.004], [4.649, 3.95, 3.945], [6.098, 8.774, 2.666], [13.636, 3.213, 9.469], [4.559, 9.628, 7.201], [8.689, 3.299, 2.108], [11.188, 9.296, 12.003], [2.446, 5.528, 7.08], [10.814, 12.798, 12.516], [4.95, 2.103, 7.713], [7.995, 9.182, 13.297], [7.261, 6.214, 2.679], [3.23, 8.603, 9.413], [10.05, 10.997, 2.044], [6.666, 3.008, 11.26], [11.404, 6.505, 11.963], [10.022, 2.837, 7.829], [10.57, 12.236, 7.174], [12.173, 12.764, 2.425], [11.436, 1.42, 4.717], [8.651, 11.857, 5.261], [0.672, 4.377, 13.145], [2.481, 11.32, 1.585], [3.709, 4.528, 9.292]]}}, "structure_relaxed_by_dft": {"cubic_cell_side_angstrom": 13.894, "positions_angstrom": {"Ge": [[9.74, 1.72, 10.017], [11.206, 6.438, 9.688], [8.665, 9.065, 8.578], [6.845, 9.547, 11.098]], "Sb": [[10.408, 7.785, 3.688], [11.795, 4.38, 3.28], [0.799, 7.32, 2.84], [3.022, 0.232, 0.841], [4.857, 6.751, 5.433], [13.7, 8.353, 6.251], [13.084, 12.334, 6.087], [2.805, 0.815, 4.583], [6.947, 3.356, 5.503], [10.315, 1.585, 0.087], [3.351, 12.14, 7.303], [4.223, 8.197, 0.421]], "Se": [[8.16, 11.056, 9.78], [12.763, 2.326, 0.327], [2.096, 8.417, 4.856], [0.386, 10.532, 7.567], [7.708, 0.505, 9.694], [11.473, 0.14, 10.381], [0.26, 0.077, 7.872], [2.798, 6.271, 1.521], [9.516, 3.072, 11.98], [11.61, 6.597, 1.735], [1.239, 1.116, 2.58], [12.338, 9.522, 4.391], [2.508, 12.134, 4.812], [7.241, 7.584, 9.794], [7.002, 5.734, 6.551], [13.21, 5.43, 8.881], [10.898, 5.834, 5.305], [9.236, 5.199, 9.116], [5.603, 13.491, 6.871], [1.8, 12.478, 11.06]], "Te": [[3.824, 2.835, 0.027], [8.208, 8.896, 5.995], [7.473, 12.091, 0.907], [2.152, 6.116, 11.32], [3.622, 0.345, 10.445], [1.137, 8.48, 13.226], [11.249, 8.826, 8.642], [7.845, 6.155, 13.211], [0.598, 0.225, 12.73], [5.259, 0.509, 2.895], [13.61, 9.771, 11.337], [5.025, 6.188, 12.387], [0.665, 4.7, 3.908], [4.415, 10.375, 11.438], [5.656, 11.591, 3.006], [6.333, 2.029, 13.131], [0.402, 2.211, 6.423], [8.868, 0.658, 3.886], [5.437, 13.151, 12.353], [13.409, 12.078, 0.478], [4.589, 4.149, 4.056], [6.061, 8.068, 2.768], [13.145, 3.362, 10.33], [4.918, 9.75, 7.215], [8.404, 3.404, 2.871], [11.091, 9.247, 12.531], [2.594, 6.135, 7.333], [10.488, 13.01, 12.544], [4.714, 1.964, 7.35], [7.807, 8.953, 13.542], [6.449, 5.357, 1.922], [3.331, 8.44, 9.08], [10.039, 11.354, 1.648], [6.061, 2.425, 9.948], [11.318, 6.556, 12.292], [10.186, 3.181, 7.864], [10.507, 12.352, 7.418], [11.296, 13.641, 2.931], [11.815, 1.84, 5.248], [8.604, 11.64, 5.555], [0.441, 4.241, 12.73], [1.699, 10.738, 1.301], [3.128, 4.272, 9.317]]}}, "run_times": ["a learned potential's quench at 0.5 K/ps in LAMMPS, 4 melts to a run, 4 runs (399 to 401 atoms): 4,050 to 5,457 s each on 4 vCPUs (AMD EPYC, Intel Xeon).", "a learned potential's quench of 6 small cells in LAMMPS (79 atoms): 247 s on 4 vCPUs (AMD EPYC).", "r²SCAN-D3 relaxation, 6 runs (79 to 81 atoms): 224 to 988 s each on 16 vCPUs (AMD EPYC, Intel Xeon).", "r²SCAN-D3 single point, 6 runs (79 to 81 atoms): 9 to 31 s each on 16 vCPUs (AMD EPYC, Intel Xeon).", "HSE06 single point, 6 runs (79 to 81 atoms): 36 to 56 s each on 16 vCPUs (AMD EPYC, Intel Xeon)."]}